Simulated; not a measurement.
{"formula": "La3Mg2RuO9", "space_group": "P2_1/c", "property": "effective masses", "method": {"name": "r²SCAN without spin–orbit coupling or phonons, as the bare bands' conductivity masses, averaged over each edge's carriers at 300 K", "program": "The DFT code and BoltzTraP2 26.3.1"}, "notes": ["A carrier's mass is the harmonic mean over directions.", "The distance to the next band is the least at one k-point, among the states within 0.1 eV of the edge.", "The moments are held in their order, which a real crystal may have lost at 300 K. Another order, even of nearly the same energy, can halve or double a heavy mass.", "Values are capped at 50 mₑ. A heavier mass is only rough, and the interpolation's noise can make it far too light.", "The remaining notes are on the crystal's structure and ground state.", "r²SCAN can choose the wrong magnetic order, or give one to a crystal that really has none."], "caution": "Some of these results are doubtful; see the notes after them.", "structure": {"cell": {"a": 7.903, "b": 5.634, "c": 18.471, "beta": 115.27}, "sites": [["La", "4e", 0.0805, 0.0409, 0.8427], ["La", "4e", 0.2304, 0.5446, 0.9962], ["La", "4e", 0.4044, 0.0333, 0.1609], ["Mg", "2a", 0, 0, 0], ["Mg", "2b", 0.5, 0, 0], ["Mg", "4e", 0.168, 0.0057, 0.6689], ["Ru", "4e", 0.3318, 0.4997, 0.8325], ["O", "4e", 0.0316, 0.7037, 0.0724], ["O", "4e", 0.0636, 0.0147, 0.3035], ["O", "4e", 0.0659, 0.2053, 0.1003], ["O", "4e", 0.2781, 0.5264, 0.5236], ["O", "4e", 0.282, 0.7061, 0.7401], ["O", "4e", 0.3127, 0.2194, 0.7675], ["O", "4e", 0.3585, 0.7211, 0.4], ["O", "4e", 0.3776, 0.2024, 0.4248], ["O", "4e", 0.4008, 0.0165, 0.6412]], "relaxed_in": "r²SCAN", "starting_structure": "a guess, made by putting other elements into another crystal's structure, and relaxing or resizing it with learned potentials"}, "values": {"electron_mass_mₑ": 18, "electron_masses_by_direction_mₑ": {"along a": 6.4, "normal to the ab plane": "over 50", "along b": "over 50"}, "electron_density_of_states_mass_mₑ": 10, "effective_density_of_conduction_states_at_300_K_per_cm3": 8.2e+20, "distance_to_the_next_conduction_band_of_its_spin_eV": 0.0, "hole_mass_mₑ": 18, "hole_masses_by_direction_mₑ": {"at 5° from a": 8.2, "at 5° from the normal to the ab plane": 34, "along b": "over 50"}, "hole_density_of_states_mass_mₑ": 10, "effective_density_of_valence_states_at_300_K_per_cm3": 8.2e+20, "distance_to_the_next_valence_band_of_its_spin_eV": 0.0}, "ground_state": {"method": "r²SCAN", "program": "dft", "energy_above_hull_meV_per_atom": 0, "magnetic_order": "antiferromagnetic"}, "notes_on_the_results": {"notes": ["Electrons: 6.37 mₑ along a, 120 normal to the ab plane and 410 along b, with a harmonic mean of 17.9. Their density-of-states mass, with all bands and valleys, is 10.2 mₑ. At the edge's own wavevector, the next band of its spin lies 0.02 eV higher. Among the states within 0.1 eV of the edge, that vertical distance falls to zero.", "Holes: 8.15 mₑ at 5° from a, 34.2 at 5° from the normal to the ab plane and 61 along b, with a harmonic mean of 17.8. Their density-of-states mass, with all bands and valleys, is 10.2 mₑ. At the edge's own wavevector, the next band of its spin lies 0.04 eV lower. Among the states within 0.1 eV of the edge, that vertical distance falls to zero.", "The gap of these bands, 1.48 eV, is well under HSE06's, 2.61, so their edges may be other states than the real ones, or have other shapes.", "The magnetic cell is twice as large as the crystal's primitive cell. That folds the bands, so the next band can be the same one, brought from another wavevector.", "The remaining notes are on the crystal's structure and ground state.", "Without a U, the gap in r²SCAN of a compound with moments on an open d shell can be several times too narrow.", "The ground state leaves out spin–orbit coupling, which is strong on Ru, and can change or remove the moments, and with them the order and any gap."], "on_the_method": {"known_error": "We have no test on magnets or on bands as narrow as its electrons' and holes', whose masses depend strongly on the functional, and whose real carriers often hop as small polarons."}}, "run_times": {"this_property": ["r²SCAN single point with band energies, 9 runs (120 atoms, 30 k-points, spin-polarised): from 5.4 min (bands at 5 k-points) to 31 min (bands at 108 k-points) on 16 vCPUs (AMD EPYC), summing to 3.2 h.", "BoltzTraP2, band interpolation and Boltzmann transport (120 atoms, 60 bands, 90 irreducible k-points): 6 s on 4 vCPUs (AMD EPYC).", "Together these used 50 vCPU-hours."]}}